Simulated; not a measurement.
{"reaction": "GeH4 + H → GeH3 + H2", "what": "Abstraction in the gas: H takes H from Ge.", "about": "One reaction of two uncharged molecules in the gas. The first is a precursor for atomic layer or chemical vapour deposition, a fragment of one or the product of its earlier exchanges, and the other a co-reactant, etchant, by-product or radical that it may meet. Such reactions run where doses overlap, and are only analogues of those on a surface. The reaction was listed by rule, so the same pair may react faster in another way, and its molecules may never have been made. Each is taken as a monomer, though some, such as BH3 and many of Al's, dimerise. Formulas show which atoms are joined, and no multiple bonds.", "method": {"program": "PySCF 2.15.1, in Gaussian basis sets with density fitting. Elements beyond Kr have scalar-relativistic core potentials, and lighter ones no relativity.", "search": "The learned potential OrbMol-v2 searched each molecule's shapes, conformers and spins. It sought the path from random guesses with the bonds half made, and by drawing the free molecules together, and followed each saddle down on both sides. Isomers of one complex are taken to interconvert freely.", "structures": "The lowest few forms of each molecule and the lowest path's saddles were relaxed in ωB97X-D3(BJ), in def2-TZVP with def2-SVP on C and H. So were that path's intermediates, and the reactants' complex and the deepest one where the potential binds them by over 34 kJ/mol, in one whole spin. That functional also gave the harmonic vibrations (by finite differences), the dipoles, the Mayer bond orders and the Hirshfeld charges, whose free atoms are spherical, spin-restricted Hartree–Fock ones.", "energies": "Single points on those structures in def2-TZVPD, with no counterpoise correction. ωB97M-V is the main method, and each molecule has the spin that is lowest in it. Open shells are unrestricted, and so is a singlet saddle, pair's complex or molecule with a partly filled d shell, where ωB97X-D3(BJ) finds that lower. Those states were tested for stability only in that functional, from which the others start. The d⁰ molecules of Cr, Ru and Os were tested too, unless a doubt says otherwise, but are taken as open shells only where all four functionals prefer that by 8 kJ/mol or more, since exact exchange favours it. Other singlet molecules are restricted and untested. r²SCAN has no exact exchange, and usually puts barriers too low. Spin–orbit coupling is left out, but for the levels of free O, OH and halogen atoms, which are from separate first-order PBE0 runs in our DFT code.", "CCSD(T)": "On restricted Hartree–Fock orbitals with a frozen core, in def2-TZVPP, plus MP2's change on going to def2-QZVPP. It isn't extrapolated to a complete basis. Transition metals' outer s and p shells, and the d shells of Ga to Br and In to I, are correlated in these valence bases with no counterpoise correction, which overbinds their saddles and complexes (by up to 26 kJ/mol, or 39%, in a few tests in MP2).", "thermal_terms": "Ideal gases at 1 bar, of rigid rotors with unscaled harmonic vibrations, each in one conformer. The entropy of modes under about 100 cm⁻¹ is damped by Grimme's formula. All the methods share these terms.", "rates": "Transition-state theory from the free reactants over each saddle, with Eckart's tunnelling. That is in series with their meeting, as hard spheres 5 Å across, and with the products' parting, by detailed balance with such a meeting (or for a single product, with its falling apart at kT/h). They're forward rates, in the limit of high pressure, with any complex in a steady state. An error of 10 kJ/mol changes one eightfold at 300 °C. The shared entropies' error can be tenfold too, and isn't in the spread."}, "known_errors": ["Against measurements on small molecules, ωB97M-V missed three of our five marks. Its reaction enthalpies are off by 7 kJ/mol on average (8%) in 27 cases with no transition metal, which passed, and by 20 (24%) in 14 with one, which missed. Its 16 rates of abstraction are off threefold on average, which passed. Its 12 other rates are off twentyfold, and their changes between like cases by 106%, which missed. The worst are its only two of transition metals: Ti(NMe2)4 with NH3 is ten million times too slow, for no known reason, and Fe(CO)4 with H2, which changes spin, 20,000 times too fast. Its 20 activation energies are off by 7 kJ/mol (42%), which missed. In that order CCSD(T), which lacks that Ti case, is off by 6%, 16%, elevenfold, eightfold and 21%. Four more cases have no calculated rate. Nearly all the rates are of silanes and germanes, and none is of Mo, W, Ru, Rh or Ir, nor of an exchange between centres, a silylation, an addition to an oxo or a transfer of O.", "In 47 random cases with a rate, most of them small, a separate search from other random starts gave one over ten times higher in 1 (2%), by 300,000 times, and over ten times lower in 2.", "DFT refines only the potential's lowest saddle for a stage, unless that fails. "], "molecules": {"GeH4": {"spin": "singlet", "reacting_bonds": ["Ge–H 1.53 Å, order 0.96"], "charges_e": ["Ge +0.24"], "dipole_D": 0.0, "symmetry_number": 12}, "H": {"spin": "doublet", "dipole_D": 0.0, "symmetry_number": 1}, "GeH3": {"spin": "doublet", "dipole_D": 0.02, "symmetry_number": 3}, "H2": {"spin": "singlet", "reacting_bonds": ["H–H 0.76 Å, order 1.00"], "dipole_D": 0.0, "symmetry_number": 2}}, "reaction_enthalpy_at_298_K_kJ_mol": {"ωB97M-V": -76.4, "PW6B95-D3(BJ)": -76.1, "PBE0-D3(BJ)": -70.5, "r²SCAN-D4": -82.2, "CCSD(T)": -74.5, "range": "11.7 kJ/mol, 15% of their mean size", "signs": "agree"}, "of_which_zero_point_kJ_mol": 1.0, "reaction_entropy_at_298_K_J_mol_K": 28.5, "ωB97M-V_reaction_free_energy_at_1_bar_kJ_mol": {"100 °C": -87.1, "200 °C": -90.1, "300 °C": -93.0, "400 °C": -95.9}, "paths": [{"whole_spin": "doublet", "tries": 240, "path": "The lowest found. A lower one may exist.", "stages": [{"saddle_between": "the reactants' complex and the products' complex, by descents in DFT", "imaginary_mode_cm-1": "746i", "enthalpy_over_the_free_reactants_at_298_K_kJ_mol": {"ωB97M-V": 8.5, "PW6B95-D3(BJ)": 0.9, "PBE0-D3(BJ)": -2.0, "r²SCAN-D4": -13.8, "CCSD(T)": 9.1, "range": "22.9 kJ/mol, of values near zero", "signs": "differ"}, "of_which_zero_point_kJ_mol": -1.4, "entropy_at_298_K_J_mol_K": -74.8, "parting": ["Ge–H 1.59 Å, order 0.82"], "forming": ["H–H 1.36 Å, order 0.12"], "charge_on_the_first_reactants_atoms_e": 0.01, "spin_on_them": 0.26, "structure_Å": "Ge 0.00 0.00 0.00; H 1.44 0.35 -0.57; H -0.16 -1.53 0.06; H -0.13 0.59 1.41; H -1.06 0.61 -0.93; H 2.68 0.64 -1.06"}]}], "rates": {"°C": [100, 200, 300, 400], "log10_rate_constant_cm3_per_molecule_and_s": {"ωB97M-V": [-11.4, -11.0, -10.7, -10.5], "PW6B95-D3(BJ)": [-10.3, -10.2, -10.0, -9.9], "PBE0-D3(BJ)": [-10.0, -9.9, -9.8, -9.7], "r²SCAN-D4": [-8.8, -8.9, -8.9, -9.0], "CCSD(T)": [-11.4, -11.0, -10.7, -10.5], "range": [2.6, 2.1, 1.8, 1.5]}, "ωB97M-V_log10_chance_per_collision": [-2.7, -2.4, -2.1, -1.9], "ωB97M-V_limited_at_300_°C_by": "a saddle", "ωB97M-V_tunnelling_factor_at_the_highest_saddle": [1.4, 1.2, 1.2, 1.1]}, "run_times": ["search over shapes, conformers and spins, with the learned potential OrbMol-v2, 3 runs (2 to 5 atoms): 10 to 12 s each on 4 vCPUs (Intel Xeon).", "ωB97X-D3(BJ) relaxations and vibrations, and single points in four functionals, in PySCF, 4 runs (1 to 5 atoms): 3 to 32 s each on 4 vCPUs (AMD EPYC).", "search for a reaction's path, with the learned potential OrbMol-v2, 2 runs (6 atoms): 95 to 137 s each on 16 vCPUs (AMD EPYC).", "ωB97X-D3(BJ) saddle search and vibrations, and single points in four functionals, in PySCF (6 atoms): 226 s on 4 vCPUs (AMD EPYC).", "CCSD(T) in a triple-zeta basis, and MP2 in that and a quadruple-zeta one, in PySCF, 5 runs (1 to 6 atoms): 2 to 97 s each on 4 vCPUs (AMD EPYC)."]}